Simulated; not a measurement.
{"series": "A free film of polar orthorhombic (Pca2₁) ZrO2 with (011) faces, at its crystal's own lattice, with 3 × (H2O taken up) on each face of the cell, with 1 × (H⁺ taken off on the polarisation's positive face and H⁺ added on its negative one) in the cell", "what_changes": "the thickness", "about": "These values are gathered from the members' own records, and the series may have further members that aren't given here. A pair of members is compared in the methods that have both. The methods disagree on it if two put it in opposite orders, each by more than any stated margin, and it's otherwise too close to tell if one is within that margin. Signs are counted likewise. A percentage is null where the mean size is within the margin. Agreement between methods doesn't show that they're right.", "quantities": [{"quantity": "the mean surface energy of its two faces, against free H2O at 0 K, in J/m²", "methods_and_checks": ["Single points, in VASP unless another code is named, on r²SCAN+rVV10 structures that the learned potential PET-MAD searched, at 0 K with static nuclei. One-shot HSE06 is HSE06's energy and levels on r²SCAN+rVV10's orbitals, without self-consistency. It hasn't been checked against measurements. A search with twice the effort, from another seed, found a lower form, by over 0.02 J/m², in 3 of 34 films with an ending or moved ions that keep their phase. The largest gain was 0.09 J/m², or 8% of their mean surface energy. The records give the forms so found, but a film with no such start may have missed as much."], "members": [{"member": "4 layers", "note": "Some of its molecules are on no cation, and its levels depend on how those are turned, so they aren't compared.", "r²SCAN+rVV10": -0.132, "r²SCAN": -0.183, "PBEsol": -0.259, "LDA": -0.513, "one-shot HSE06": -0.088, "HSE06": -0.094}, {"member": "6 layers", "note": "The bare film that its change counts from is only metastable, 0.50 J/m² over one that has left the phase, in r²SCAN+rVV10. Some of its molecules are on no cation, and its levels depend on how those are turned, so they aren't compared.", "r²SCAN+rVV10": -0.113, "r²SCAN": -0.166, "PBEsol": -0.241, "LDA": -0.495, "one-shot HSE06": -0.069, "HSE06": -0.074}, {"member": "8 layers", "note": "The bare film that its change counts from is only metastable, 0.37 J/m² over one that has left the phase, in r²SCAN+rVV10. Some of its molecules are on no cation, and its levels depend on how those are turned, so they aren't compared.", "r²SCAN+rVV10": -0.117, "r²SCAN": -0.171, "PBEsol": -0.245, "LDA": -0.499, "one-shot HSE06": -0.072}, {"member": "12 layers", "note": "The bare film that its change counts from is only metastable, 0.49 J/m² over one that has left the phase, in r²SCAN+rVV10. Some of its molecules are on no cation, and its levels depend on how those are turned, so they aren't compared.", "r²SCAN+rVV10": -0.115, "r²SCAN": -0.169, "PBEsol": -0.245, "LDA": -0.499, "one-shot HSE06": -0.069}], "agreement": {"margin": 0.02, "all methods": {"on_each_member's_sign": {"agree": 4, "disagree": 0}, "on_each_pair's_order": {"agree": 0, "disagree": 0, "too_close_to_tell": 6}}, "r²SCAN against r²SCAN+rVV10": {"on_each_member's_sign": {"agree": 4, "disagree": 0}, "on_each_pair's_order": {"agree": 0, "disagree": 0, "too_close_to_tell": 6}, "mean_difference": -0.053, "mean_absolute_difference_as_percent_of_the_mean_size": 44.4, "mean_absolute_difference_in_changes_between_members_as_percent_of_their_mean_size": null}, "PBEsol against r²SCAN+rVV10": {"on_each_member's_sign": {"agree": 4, "disagree": 0}, "on_each_pair's_order": {"agree": 0, "disagree": 0, "too_close_to_tell": 6}, "mean_difference": -0.128, "mean_absolute_difference_as_percent_of_the_mean_size": 107.5, "mean_absolute_difference_in_changes_between_members_as_percent_of_their_mean_size": null}, "LDA against r²SCAN+rVV10": {"on_each_member's_sign": {"agree": 4, "disagree": 0}, "on_each_pair's_order": {"agree": 0, "disagree": 0, "too_close_to_tell": 6}, "mean_difference": -0.382, "mean_absolute_difference_as_percent_of_the_mean_size": 320.5, "mean_absolute_difference_in_changes_between_members_as_percent_of_their_mean_size": null}, "one-shot HSE06 against r²SCAN+rVV10": {"on_each_member's_sign": {"agree": 4, "disagree": 0}, "on_each_pair's_order": {"agree": 0, "disagree": 0, "too_close_to_tell": 6}, "mean_difference": 0.0448, "mean_absolute_difference_as_percent_of_the_mean_size": 37.5, "mean_absolute_difference_in_changes_between_members_as_percent_of_their_mean_size": null}, "HSE06 against r²SCAN+rVV10": {"on_each_member's_sign": {"agree": 2, "disagree": 0}, "on_each_pair's_order": {"agree": 0, "disagree": 0, "too_close_to_tell": 1}, "mean_difference": 0.0385, "mean_absolute_difference_as_percent_of_the_mean_size": 31.4, "mean_absolute_difference_in_changes_between_members_as_percent_of_their_mean_size": null}}}, {"quantity": "the film's energy over the compound's usual crystal, against free H2O at 0 K, in meV per cation", "methods_and_checks": ["Single points, in VASP unless another code is named, on r²SCAN+rVV10 structures that the learned potential PET-MAD searched, at 0 K with static nuclei. One-shot HSE06 is HSE06's energy and levels on r²SCAN+rVV10's orbitals, without self-consistency. It hasn't been checked against measurements. A search with twice the effort, from another seed, found a lower form, by over 0.02 J/m², in 3 of 34 films with an ending or moved ions that keep their phase. The largest gain was 0.09 J/m², or 8% of their mean surface energy. The records give the forms so found, but a film with no such start may have missed as much."], "members": [{"member": "4 layers", "note": "Some of its molecules are on no cation, and its levels depend on how those are turned, so they aren't compared.", "r²SCAN+rVV10": -43.4, "r²SCAN": -58.1, "PBEsol": -100.6, "LDA": -262.8, "one-shot HSE06": 10.4, "HSE06": 7.2}, {"member": "6 layers", "note": "The bare film that its change counts from is only metastable, 0.50 J/m² over one that has left the phase, in r²SCAN+rVV10. Some of its molecules are on no cation, and its levels depend on how those are turned, so they aren't compared.", "r²SCAN+rVV10": -9.9, "r²SCAN": -15.5, "PBEsol": -42.6, "LDA": -154.5, "one-shot HSE06": 35.2, "HSE06": 33.4}, {"member": "8 layers", "note": "The bare film that its change counts from is only metastable, 0.37 J/m² over one that has left the phase, in r²SCAN+rVV10. Some of its molecules are on no cation, and its levels depend on how those are turned, so they aren't compared.", "r²SCAN+rVV10": 0.2, "r²SCAN": -0.4, "PBEsol": -20.1, "LDA": -107.1, "one-shot HSE06": 41.2}, {"member": "12 layers", "note": "The bare film that its change counts from is only metastable, 0.49 J/m² over one that has left the phase, in r²SCAN+rVV10. Some of its molecules are on no cation, and its levels depend on how those are turned, so they aren't compared.", "r²SCAN+rVV10": 12.1, "r²SCAN": 16.8, "PBEsol": 4.1, "LDA": -58.0, "one-shot HSE06": 48.8}], "agreement": {"margin": 3.0, "all methods": {"on_each_member's_sign": {"agree": 0, "disagree": 4}, "on_each_pair's_order": {"agree": 6, "disagree": 0}}, "r²SCAN against r²SCAN+rVV10": {"on_each_member's_sign": {"agree": 3, "disagree": 0, "too_close_to_tell": 1}, "on_each_pair's_order": {"agree": 6, "disagree": 0}, "mean_difference": -4.05, "mean_absolute_difference_as_percent_of_the_mean_size": 39.0, "mean_absolute_difference_in_changes_between_members_as_percent_of_their_mean_size": 35.8}, "PBEsol against r²SCAN+rVV10": {"on_each_member's_sign": {"agree": 3, "disagree": 0, "too_close_to_tell": 1}, "on_each_pair's_order": {"agree": 6, "disagree": 0}, "mean_difference": -29.6, "mean_absolute_difference_as_percent_of_the_mean_size": 180.2, "mean_absolute_difference_in_changes_between_members_as_percent_of_their_mean_size": 90.6}, "LDA against r²SCAN+rVV10": {"on_each_member's_sign": {"agree": 2, "disagree": 1, "too_close_to_tell": 1}, "on_each_pair's_order": {"agree": 6, "disagree": 0}, "mean_difference": -135.0, "mean_absolute_difference_as_percent_of_the_mean_size": 825.3, "mean_absolute_difference_in_changes_between_members_as_percent_of_their_mean_size": 274.7}, "one-shot HSE06 against r²SCAN+rVV10": {"on_each_member's_sign": {"agree": 1, "disagree": 2, "too_close_to_tell": 1}, "on_each_pair's_order": {"agree": 6, "disagree": 0}, "mean_difference": 44.1, "mean_absolute_difference_as_percent_of_the_mean_size": 269.2, "mean_absolute_difference_in_changes_between_members_as_percent_of_their_mean_size": 31.4}, "HSE06 against r²SCAN+rVV10": {"on_each_member's_sign": {"agree": 0, "disagree": 2}, "on_each_pair's_order": {"agree": 1, "disagree": 0}, "mean_difference": 47.0, "mean_absolute_difference_as_percent_of_the_mean_size": 176.2, "mean_absolute_difference_in_changes_between_members_as_percent_of_their_mean_size": 21.8}}}, {"quantity": "the mean surface stress, in N/m", "methods_and_checks": ["Single points, in VASP unless another code is named, on r²SCAN+rVV10 structures that the learned potential PET-MAD searched, at 0 K with static nuclei. One-shot HSE06 is HSE06's energy and levels on r²SCAN+rVV10's orbitals, without self-consistency. It hasn't been checked against measurements. A search with twice the effort, from another seed, found a lower form, by over 0.02 J/m², in 3 of 34 films with an ending or moved ions that keep their phase. The largest gain was 0.09 J/m², or 8% of their mean surface energy. The records give the forms so found, but a film with no such start may have missed as much."], "members": [{"member": "4 layers", "note": "Some of its molecules are on no cation, and its levels depend on how those are turned, so they aren't compared.", "r²SCAN+rVV10": 0.43}, {"member": "6 layers", "note": "The bare film that its change counts from is only metastable, 0.50 J/m² over one that has left the phase, in r²SCAN+rVV10. Some of its molecules are on no cation, and its levels depend on how those are turned, so they aren't compared.", "r²SCAN+rVV10": 0.45}, {"member": "8 layers", "note": "The bare film that its change counts from is only metastable, 0.37 J/m² over one that has left the phase, in r²SCAN+rVV10. Some of its molecules are on no cation, and its levels depend on how those are turned, so they aren't compared.", "r²SCAN+rVV10": 0.53}, {"member": "12 layers", "note": "The bare film that its change counts from is only metastable, 0.49 J/m² over one that has left the phase, in r²SCAN+rVV10. Some of its molecules are on no cation, and its levels depend on how those are turned, so they aren't compared.", "r²SCAN+rVV10": 0.57}]}, {"quantity": "the polar shift in the film's middle, as a percentage of the crystal's", "methods_and_checks": ["Single points, in VASP unless another code is named, on r²SCAN+rVV10 structures that the learned potential PET-MAD searched, at 0 K with static nuclei. One-shot HSE06 is HSE06's energy and levels on r²SCAN+rVV10's orbitals, without self-consistency. It hasn't been checked against measurements. A search with twice the effort, from another seed, found a lower form, by over 0.02 J/m², in 3 of 34 films with an ending or moved ions that keep their phase. The largest gain was 0.09 J/m², or 8% of their mean surface energy. The records give the forms so found, but a film with no such start may have missed as much. With hydrogen on the faces, the levels depend on which of several nearly tied arrangements is lowest. In 33 of our first 94 watered films with several forms, those within 0.1 eV of each other differed by over 0.5 eV in the vacuum's step, and by up to 1.9 eV, or 30% of an ionisation energy."], "members": [{"member": "4 layers", "note": "Some of its molecules are on no cation, and its levels depend on how those are turned, so they aren't compared.", "r²SCAN+rVV10": 125.0}, {"member": "6 layers", "note": "The bare film that its change counts from is only metastable, 0.50 J/m² over one that has left the phase, in r²SCAN+rVV10. Some of its molecules are on no cation, and its levels depend on how those are turned, so they aren't compared.", "r²SCAN+rVV10": 111.0}, {"member": "8 layers", "note": "The bare film that its change counts from is only metastable, 0.37 J/m² over one that has left the phase, in r²SCAN+rVV10. Some of its molecules are on no cation, and its levels depend on how those are turned, so they aren't compared.", "r²SCAN+rVV10": 108.0}, {"member": "12 layers", "note": "The bare film that its change counts from is only metastable, 0.49 J/m² over one that has left the phase, in r²SCAN+rVV10. Some of its molecules are on no cation, and its levels depend on how those are turned, so they aren't compared.", "r²SCAN+rVV10": 104.0}]}, {"quantity": "the energy of the change from the bare film, against free H2O at 0 K, in eV for the whole cell", "methods_and_checks": ["Single points, in VASP unless another code is named, on r²SCAN+rVV10 structures that the learned potential PET-MAD searched, at 0 K with static nuclei. One-shot HSE06 is HSE06's energy and levels on r²SCAN+rVV10's orbitals, without self-consistency. It hasn't been checked against measurements. A search with twice the effort, from another seed, found a lower form, by over 0.02 J/m², in 3 of 34 films with an ending or moved ions that keep their phase. The largest gain was 0.09 J/m², or 8% of their mean surface energy. The records give the forms so found, but a film with no such start may have missed as much."], "members": [{"member": "6 layers", "note": "The bare film that its change counts from is only metastable, 0.50 J/m² over one that has left the phase, in r²SCAN+rVV10. Some of its molecules are on no cation, and its levels depend on how those are turned, so they aren't compared.", "r²SCAN+rVV10": -10.021, "r²SCAN": -9.12, "PBEsol": -9.0, "LDA": -11.377, "one-shot HSE06": -8.103, "HSE06": -8.125}, {"member": "8 layers", "note": "The bare film that its change counts from is only metastable, 0.37 J/m² over one that has left the phase, in r²SCAN+rVV10. Some of its molecules are on no cation, and its levels depend on how those are turned, so they aren't compared.", "r²SCAN+rVV10": -9.701, "r²SCAN": -8.788, "PBEsol": -8.588, "LDA": -10.866, "one-shot HSE06": -7.74}, {"member": "12 layers", "note": "The bare film that its change counts from is only metastable, 0.49 J/m² over one that has left the phase, in r²SCAN+rVV10. Some of its molecules are on no cation, and its levels depend on how those are turned, so they aren't compared.", "r²SCAN+rVV10": -10.711, "r²SCAN": -9.777, "PBEsol": -9.622, "LDA": -11.998, "one-shot HSE06": -8.719}], "agreement": {"margin": 0.03, "all methods": {"on_each_member's_sign": {"agree": 3, "disagree": 0}, "on_each_pair's_order": {"agree": 3, "disagree": 0}}, "r²SCAN against r²SCAN+rVV10": {"on_each_member's_sign": {"agree": 3, "disagree": 0}, "on_each_pair's_order": {"agree": 3, "disagree": 0}, "mean_difference": 0.916, "mean_absolute_difference_as_percent_of_the_mean_size": 9.0, "mean_absolute_difference_in_changes_between_members_as_percent_of_their_mean_size": 3.3}, "PBEsol against r²SCAN+rVV10": {"on_each_member's_sign": {"agree": 3, "disagree": 0}, "on_each_pair's_order": {"agree": 3, "disagree": 0}, "mean_difference": 1.07, "mean_absolute_difference_as_percent_of_the_mean_size": 10.6, "mean_absolute_difference_in_changes_between_members_as_percent_of_their_mean_size": 9.1}, "LDA against r²SCAN+rVV10": {"on_each_member's_sign": {"agree": 3, "disagree": 0}, "on_each_pair's_order": {"agree": 3, "disagree": 0}, "mean_difference": -1.27, "mean_absolute_difference_as_percent_of_the_mean_size": 12.5, "mean_absolute_difference_in_changes_between_members_as_percent_of_their_mean_size": 18.9}, "one-shot HSE06 against r²SCAN+rVV10": {"on_each_member's_sign": {"agree": 3, "disagree": 0}, "on_each_pair's_order": {"agree": 3, "disagree": 0}, "mean_difference": 1.96, "mean_absolute_difference_as_percent_of_the_mean_size": 19.3, "mean_absolute_difference_in_changes_between_members_as_percent_of_their_mean_size": 7.3}}}]}